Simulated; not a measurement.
{"material": "F-43m GaAs(100) on Fd-3m C(100)", "family": "junctions of semiconductors and insulators", "design": {"substrate": "C", "film": "GaAs", "fit": 1}, "method": "One abrupt interface between two stoichiometric slabs in vacuum, at 0 K, with the film strained to the substrate. Indices are on the axes of each space group's standard setting. Each crystal was relaxed beforehand in r²SCAN+rVV10 in VASP. The learned potential PET-MAD ranked its faces and endings, and with D3 chose the arrangement, and but for magnetic metals and some other magnets set the film's thinning and inner displacements and each slab's far face, which DFT holds as they are. r²SCAN+rVV10 in our DFT code (PAW, 480 eV, dipole correction) relaxed up to 6 Å on each side of the interface, and the same atoms of each slab alone, for up to three pairs of endings. The values are those of the pair with the highest work of separation less the cost of its two cuts, which is the potential's less what the bare slabs gain in DFT. A bare slab of diamond, Si, Ge or SiC is then run again, as a single point, from parallel and opposed spins on its atoms that lack a fourth neighbour. If that lowers it by over 0.02 J/m², the joined cell is run from the same start. The bare slab is also started with 2 µB on any atom that has only two neighbours, and relaxed from that. A cell that spin lowers by over 0.005 J/m², and leaves with a force of over 0.3 eV/Å, is relaxed again with it, and each cell's lowest state counts. That is done for the first pair of endings, and for any other that trails it by less than the first's bare slabs gain plus 0.15 J/m², and their ranking then counts each joined cell's gain too. Band edges are those of the unstrained bulk crystals in HSE06, plus any spin–orbit shift, lined up by the atoms' potentials in each slab's middle, and followed to the interface along any field there. The spin–orbit shifts of GaAs are from r²SCAN in VASP.", "check_against_measurements": {"summary": "The valence offsets were compared with published measurements on 103 pairs, whatever face was measured, and the conduction offsets on 40, many of them derived from measured gaps. They were 0.91 and 0.93 eV off (root mean square). Half of the valence offsets were within 0.38 eV, but 19 missed by over 1 eV, and the worst by 3.9 eV. Sorted afterwards, those with a face that is said to be made neutral by a partly filled plane, or with a warning of a field, did no better than predicting no change, and those with a gap of over 6 eV were about 1.2 eV off. The work and the dipole are unchecked. About a fifth of the library was added after this comparison: most of its magnets, ordered alloys and semimetals, every crystal of over 24 atoms, and those with Pr, Nd or a noble gas.", "properties": {"valence offset": {"bar": "missed, with a mean error in a change of 0.92 eV, against a bar of 0.35 and 1.76 for predicting no change", "least_change_taken_as_resolved": "0.95 eV"}, "conduction offset": {"bar": "missed, with a mean error in a change of 0.70 eV, against a bar of 0.35 and 1.42 for predicting no change", "least_change_taken_as_resolved": "0.95 eV"}}}, "known_limit": "Our DFT code often warns that a k-mesh, which is shifted off Γ, lacks the crystal's symmetry. For 107 bulk crystals with that warning, the HSE06 gaps were within 0.1 eV of VASP's. Its effect on the slabs is untested.", "warnings": ["Nothing tests how far the two crystals would react in time, or whether this interface could be grown. Other faces, endings or oxygen contents can give very different values."], "caution": "Some of these results are doubtful; see the notes after them.", "substrate": {"formula": "C", "space_group": "Fd-3m", "lattice_lengths_A": [3.559, 3.559, 3.559], "face": "(100)", "cells_in_the_ending": 1, "outer_planes_before_relaxing": "C, C at 0.9 Å, C at 1.8 Å, C at 2.7 Å", "hse06_gap_eV": 5.3, "r2scan_rvv10_gap_without_spin_orbit_coupling_eV": 4.34, "spin_orbit_coupling_included": false, "bare_ionisation_energy_eV": null, "bare_electron_affinity_eV": null}, "film": {"formula": "GaAs", "space_group": "F-43m", "lattice_lengths_A": [5.65, 5.65, 5.65], "face": "(100)", "cells_in_the_ending": 2, "outer_planes_before_relaxing": "As, Ga₂ at 1.4 Å, As₂ at 2.8 Å", "on_the_relaxed_bare_face": "each element's outermost atom lies at a depth of 0.0 Å for As and 1.8 Å for Ga", "note": "The lattice lengths are the unstrained crystal's, and the bare levels the strained film's.", "hse06_gap_eV": 1.31, "r2scan_rvv10_gap_without_spin_orbit_coupling_eV": 1.02, "spin_orbit_coupling_included": true, "bare_ionisation_energy_eV": null, "bare_electron_affinity_eV": null}, "fit": "2 cells of GaAs(100) on 5 of C(100), with [001] along [01-3], in 31.7 Å² and 122 atoms; the film is strained by −0.4% and −0.4% in the plane and +0.4% along its normal", "values": {"valence_offset_eV": 0.79, "conduction_offset_eV": -3.21, "work_of_separation_J_per_m2": null, "shortest_distance_across_A": 1.93, "interface_dipole_eV": null, "alignment": "straddling (type I), with the lower conduction edge in GaAs and the higher valence edge in GaAs"}, "standard_errors": {"work_of_separation_J_per_m2": null, "valence_offset_eV": 0.15, "conduction_offset_eV": 0.15, "interface_dipole_eV": null, "shortest_distance_across_A": 0.03}, "definitions": {"valence_offset_eV": "The film's valence edge less the substrate's.", "conduction_offset_eV": "The film's conduction edge less the substrate's.", "work_of_separation_J_per_m2": "The energy to part the interface into two relaxed slabs, with the film still strained.", "shortest_distance_across_A": "The shortest distance between an atom of the substrate and one of the film.", "interface_dipole_eV": "How far joining raises the film's levels against the substrate's, from where a common vacuum level puts them.", "standard_errors": "Rough allowances for tied endings, a field in a slab, charge in r²SCAN's bands or a semimetal's gap on the k-mesh. They aren't statistical, and leave out the method's own error."}, "search": ["C ends, before relaxing and in one cell of its face, in C, C at 0.9 Å, C at 1.8 Å, C at 2.7 Å", "GaAs(100) is made neutral by a partly filled outer plane, and ends, before relaxing and in 2 cells of its face, in As, Ga₂ at 1.4 Å, As₂ at 2.8 Å", "the far face of C, away from the interface, is capped with hydrogen, which the count of atoms includes"], "other_endings": null, "bonding": "shortest distance across 1.93 Å (As–C, the film's atom first); contacts within 1.17 times their covalent radii and 0.7 Å of both atoms' shortest: As–C 6.3 per nm² at 1.93–2.01 Å, Ga–C 6.3 per nm² at 2.08–2.10 Å", "structure": {"cell_A": [[2.516, 5.033, 0.0], [-5.033, 2.516, 0.0], [0.0, 0.0, 51.2]], "symbols": "C C C C C C C C C C C C C C C C H H C C C C C C C C C C C C C C C C H H C C C C C C C C C C C C C C C C H H C C C C C C C C C C C C C C C C H H C C C C C C C C C C C C C C C C H H As Ga Ga As As Ga Ga As As Ga Ga As As Ga Ga As As Ga Ga As As Ga Ga As As Ga Ga As As Ga Ga As", "substrate_atoms": 90, "positions_from_the_learned_potential_A": [[-2.37, 3.78, 7.71], [-2.52, 2.52, 8.54], [-1.26, 2.52, 9.44], [-1.26, 3.77, 10.32], [-2.52, 3.77, 11.21], [-2.52, 2.52, 12.1], [-1.26, 2.52, 12.99], [-1.26, 3.77, 13.88], [-2.52, 3.77, 14.77], [-2.52, 2.52, 15.66], [-1.26, 2.52, 16.55], [-1.26, 3.78, 17.44], [-2.51, 3.77, 18.36], [-2.49, 2.53, 19.29], [-1.15, 2.53, 20.15], [-0.81, 3.78, 20.99], [-2.76, 3.78, 6.69], [-1.36, 3.77, 7.45], [-2.37, 6.29, 7.71], [-2.52, 5.03, 8.54], [-1.26, 5.03, 9.44], [-1.26, 6.29, 10.32], [-2.52, 6.29, 11.21], [-2.52, 5.03, 12.1], [-1.26, 5.03, 12.99], [-1.26, 6.29, 13.88], [-2.52, 6.29, 14.77], [-2.52, 5.03, 15.66], [-1.26, 5.03, 16.55], [-1.26, 6.29, 17.44], [-2.51, 6.26, 18.32], [-2.53, 5.0, 19.26], [-1.17, 5.05, 20.17], [-1.35, 6.3, 20.95], [-2.76, 6.29, 6.69], [-1.36, 6.29, 7.45], [0.15, 1.26, 7.71], [2.51, 5.03, 8.54], [-3.78, 2.52, 9.44], [-3.77, 3.77, 10.32], [-0.0, 1.26, 11.21], [0.0, 0.0, 12.1], [-3.77, 2.52, 12.99], [-3.77, 3.77, 13.88], [-0.0, 1.26, 14.77], [0.0, 0.0, 15.66], [-3.77, 2.52, 16.55], [-3.77, 3.77, 17.44], [-0.01, 1.25, 18.29], [-2.54, 7.49, 19.16], [-3.79, 2.51, 20.15], [-4.26, 3.77, 20.79], [-0.25, 1.26, 6.69], [-3.88, 3.77, 7.45], [0.15, 3.78, 7.71], [-0.01, 2.52, 8.54], [1.26, 2.52, 9.44], [1.26, 3.77, 10.32], [-0.0, 3.77, 11.21], [-0.0, 2.52, 12.1], [1.26, 2.52, 12.99], [1.26, 3.77, 13.88], [-0.0, 3.77, 14.77], [-0.0, 2.52, 15.66], [1.26, 2.52, 16.55], [1.26, 3.77, 17.42], [0.0, 3.8, 18.3], [-0.01, 2.53, 19.12], [1.17, 2.49, 20.08], [0.9, 3.76, 20.9], [-0.25, 3.78, 6.69], [1.15, 3.77, 7.45], [-2.37, 1.26, 7.71], [-0.01, 5.03, 8.54], [1.26, 5.03, 9.44], [-1.26, 1.26, 10.32], [-0.0, 6.29, 11.21], [-0.0, 5.03, 12.1], [1.26, 5.03, 12.99], [-1.26, 1.26, 13.88], [-0.0, 6.29, 14.77], [-0.0, 5.03, 15.66], [1.26, 5.03, 16.55], [-1.26, 1.26, 17.42], [-2.51, 1.29, 18.34], [0.02, 5.1, 19.2], [1.27, 5.03, 20.1], [-0.76, 1.25, 20.92], [-0.25, 6.29, 6.69], [-1.36, 1.26, 7.45], [-1.22, 2.45, 44.51], [0.2, 2.92, 42.72], [-2.64, 1.98, 42.73], [-3.73, 3.71, 41.39], [0.04, 4.97, 41.39], [-1.85, 4.37, 39.95], [-0.58, 0.55, 39.95], [-1.22, 2.46, 38.53], [-2.48, 6.23, 38.53], [0.67, 3.09, 37.12], [-3.11, 1.83, 37.12], [-3.74, 3.72, 35.7], [0.04, 4.97, 35.7], [-1.85, 4.35, 34.28], [-0.59, 0.57, 34.28], [-1.22, 2.46, 32.86], [-2.48, 6.23, 32.86], [0.67, 3.09, 31.45], [-3.11, 1.83, 31.45], [-3.74, 3.72, 30.03], [0.04, 4.97, 30.03], [-1.85, 4.35, 28.61], [-0.59, 0.57, 28.61], [-1.2, 2.46, 27.15], [-2.5, 6.23, 27.24], [0.73, 3.12, 25.74], [-3.17, 1.8, 25.81], [-3.7, 3.68, 24.35], [-0.0, 5.0, 24.36], [-1.73, 4.05, 22.85], [-0.69, 0.88, 22.97], [-2.66, 6.2, 22.29]], "relaxed_positions_A": [[-2.37, 3.78, 7.71], [-2.52, 2.52, 8.54], [-1.26, 2.52, 9.44], [-1.26, 3.77, 10.32], [-2.52, 3.77, 11.21], [-2.52, 2.52, 12.1], [-1.26, 2.52, 12.99], [-1.26, 3.77, 13.88], [-2.52, 3.77, 14.77], [-2.52, 2.52, 15.66], [-1.26, 2.52, 16.55], [-1.26, 3.78, 17.44], [-2.51, 3.77, 18.37], [-2.49, 2.54, 19.29], [-1.17, 2.53, 20.16], [-0.82, 3.79, 21.0], [-2.76, 3.78, 6.69], [-1.36, 3.77, 7.45], [-2.37, 6.29, 7.71], [-2.52, 5.03, 8.54], [-1.26, 5.03, 9.44], [-1.26, 6.29, 10.32], [-2.52, 6.29, 11.21], [-2.52, 5.03, 12.1], [-1.26, 5.03, 12.99], [-1.26, 6.29, 13.88], [-2.52, 6.29, 14.77], [-2.52, 5.03, 15.66], [-1.26, 5.03, 16.55], [-1.26, 6.29, 17.44], [-2.52, 6.27, 18.33], [-2.52, 5.01, 19.26], [-1.19, 5.05, 20.16], [-1.36, 6.32, 20.95], [-2.76, 6.29, 6.69], [-1.36, 6.29, 7.45], [0.15, 1.26, 7.71], [2.51, 5.03, 8.54], [-3.78, 2.52, 9.44], [-3.77, 3.77, 10.32], [-0.0, 1.26, 11.21], [0.0, 0.0, 12.1], [-3.77, 2.52, 12.99], [-3.77, 3.77, 13.88], [0.0, 1.26, 14.77], [0.0, 0.0, 15.66], [-3.77, 2.52, 16.55], [-3.77, 3.77, 17.44], [-0.01, 1.25, 18.3], [-2.54, 7.5, 19.17], [-3.81, 2.51, 20.12], [-4.24, 3.77, 20.81], [-0.25, 1.26, 6.69], [-3.88, 3.77, 7.45], [0.15, 3.78, 7.71], [-0.01, 2.52, 8.54], [1.26, 2.52, 9.44], [1.26, 3.77, 10.32], [-0.0, 3.77, 11.21], [0.0, 2.52, 12.1], [1.26, 2.52, 12.99], [1.26, 3.77, 13.88], [0.0, 3.77, 14.77], [0.0, 2.52, 15.66], [1.26, 2.52, 16.55], [1.26, 3.77, 17.43], [-0.0, 3.8, 18.3], [-0.02, 2.53, 19.13], [1.17, 2.51, 20.08], [0.89, 3.76, 20.91], [-0.25, 3.78, 6.69], [1.15, 3.77, 7.45], [-2.37, 1.26, 7.71], [-0.01, 5.03, 8.54], [1.26, 5.03, 9.44], [-1.26, 1.26, 10.32], [-0.0, 6.29, 11.21], [0.0, 5.03, 12.1], [1.26, 5.03, 12.99], [-1.26, 1.26, 13.88], [0.0, 6.29, 14.77], [0.0, 5.03, 15.66], [1.26, 5.03, 16.55], [-1.26, 1.26, 17.42], [-2.51, 1.29, 18.34], [0.01, 5.09, 19.21], [1.26, 5.03, 20.11], [-0.79, 1.25, 20.96], [-0.25, 6.29, 6.69], [-1.36, 1.26, 7.45], [-1.27, 2.47, 44.55], [0.15, 2.93, 42.75], [-2.69, 1.99, 42.76], [-3.78, 3.72, 41.42], [-0.01, 4.98, 41.43], [-1.9, 4.38, 39.99], [-0.63, 0.56, 39.99], [-1.27, 2.47, 38.57], [-2.53, 6.24, 38.57], [0.62, 3.1, 37.15], [-3.16, 1.84, 37.15], [-3.79, 3.73, 35.73], [-0.01, 4.99, 35.73], [-1.9, 4.36, 34.31], [-0.64, 0.58, 34.31], [-1.27, 2.47, 32.9], [-2.53, 6.24, 32.9], [0.62, 3.1, 31.48], [-3.16, 1.84, 31.48], [-3.79, 3.73, 30.06], [-0.01, 4.99, 30.06], [-1.9, 4.36, 28.64], [-0.64, 0.58, 28.64], [-1.26, 2.47, 27.18], [-2.55, 6.24, 27.28], [0.69, 3.11, 25.77], [-3.24, 1.83, 25.85], [-3.75, 3.69, 24.36], [-0.06, 5.02, 24.42], [-1.74, 4.04, 22.88], [-0.78, 0.89, 23.0], [-2.71, 6.2, 22.33]], "largest_force_eV_per_A": 0.186}, "spins_of_the_dangling_bonds": ["from a start with parallel spins, and in our DFT code's spheres, the 5 atoms with dangling bonds on C's joining face keep 0.16 to 0.64 µB, of both signs, when it's bare, and 0.01 to 0.33 µB in the joined cell", "spin on the dangling bonds of its joining face lowers C's bare slab by 0.17 J/m², once it's relaxed again", "starting the dangling bonds with spin lowers the joined cell by 0.28 J/m², once it's relaxed again"], "notes_on_the_results": {"warnings": ["Alone, the slab of C has states deep in its gap, as a face that isn't fully reconstructed does. Its bare levels, the dipole and the work may therefore be far from a real surface's, and so may the line-up where the crystals hardly bond.", "Alone, the slab of GaAs has states deep in its gap, as a face that isn't fully reconstructed does. Its bare levels, the dipole and the work may therefore be far from a real surface's, and so may the line-up where the crystals hardly bond.", "The dangling bonds' spins were started only in the collinear ways that the method names, on structures that were found without them. r²SCAN often favours magnetism too much, and the real face may have none.", "The bare face of C has an atom with only two neighbours. Such an atom's two spins can lie parallel or paired at nearly the same energy, with quite different levels.", "Another pair of endings ties with the first, in this ranking, in that before the spins were tried, or in the potential's alone, so its values could have come first."], "why_null": "Values of bare_ionisation_energy_eV, bare_electron_affinity_eV, work_of_separation_J_per_m2, interface_dipole_eV and other_endings that aren't known to be sound are left out."}, "run_times": ["structure search with the learned potential PET-MAD and D3 (122 atoms): 362 s on 16 vCPUs (AMD EPYC).", "r²SCAN+rVV10 potentials and edges of a bulk crystal in our DFT code, 2 runs (2 atoms): 7 to 9 s each on 16 vCPUs (AMD EPYC, Intel Xeon).", "HSE06 band edges of a bulk crystal in our DFT code, 2 runs (2 atoms): 4 to 11 s each on 16 vCPUs (AMD EPYC, Intel Xeon).", "r²SCAN+rVV10 relaxation of a slab in our DFT code, 5 runs (32 to 122 atoms): 61 to 1,454 s each on 16 vCPUs (AMD EPYC, Intel Xeon).", "r²SCAN+rVV10 single point of a slab in our DFT code, 5 runs (32 to 122 atoms): 23 to 58 s each on 16 vCPUs (AMD EPYC, Intel Xeon).", "r²SCAN+rVV10 single point of a slab, from further starts of its spins, in our DFT code, 8 runs (90 to 122 atoms): 36 to 420 s each on 16 vCPUs (AMD EPYC, Intel Xeon).", "r²SCAN+rVV10 relaxation of a slab, from further starts of its spins, in our DFT code, 6 runs (90 to 122 atoms): 268 to 3,892 s each on 16 vCPUs (AMD EPYC, Intel Xeon).", "HSE06 band edges of C, at listed points and over the zone, in our DFT code (2 atoms): 6 s on 16 vCPUs (AMD EPYC).", "HSE06 band edges of GaAs, at listed points and over the zone, in our DFT code (2 atoms): 12 s on 16 vCPUs (AMD EPYC)."]}